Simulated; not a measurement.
{"reaction": "WF6 + SiH(CH3)3 → WHF5 + SiF(CH3)3", "what": "Exchange of ligands in the gas: F on W changes places with H on the Si of SiH(CH3)3.", "about": "One reaction of two uncharged molecules in the gas. The first is a precursor for atomic layer or chemical vapour deposition, a fragment of one or the product of its earlier exchanges, and the other a co-reactant, etchant, by-product or radical that it may meet. Such reactions run where doses overlap, and are only analogues of those on a surface. The reaction was listed by rule, so the same pair may react faster in another way, and its molecules may never have been made. Each is taken as a monomer, though some, such as BH3 and many of Al's, dimerise. Formulas show which atoms are joined, and no multiple bonds.", "method": {"program": "PySCF 2.15.1, in Gaussian basis sets with density fitting. Elements beyond Kr have scalar-relativistic core potentials, and lighter ones no relativity.", "search": "The learned potential OrbMol-v2 searched each molecule's shapes, conformers and spins. It sought the path from random guesses with the bonds half made, and by drawing the free molecules together, and followed each saddle down on both sides. Isomers of one complex are taken to interconvert freely.", "structures": "The lowest few forms of each molecule and the lowest path's saddles were relaxed in ωB97X-D3(BJ), in def2-TZVP with def2-SVP on C and H. So were that path's intermediates, and the reactants' complex and the deepest one where the potential binds them by over 34 kJ/mol, in one whole spin. That functional also gave the harmonic vibrations (by finite differences), the dipoles, the Mayer bond orders and the Hirshfeld charges, whose free atoms are spherical, spin-restricted Hartree–Fock ones.", "energies": "Single points on those structures in def2-TZVPD, with no counterpoise correction. ωB97M-V is the main method, and each molecule has the spin that is lowest in it. Open shells are unrestricted, and so is a singlet saddle, pair's complex or molecule with a partly filled d shell, where ωB97X-D3(BJ) finds that lower. Those states were tested for stability only in that functional, from which the others start. The d⁰ molecules of Cr, Ru and Os were tested too, unless a doubt says otherwise, but are taken as open shells only where all four functionals prefer that by 8 kJ/mol or more, since exact exchange favours it. Other singlet molecules are restricted and untested. r²SCAN has no exact exchange, and usually puts barriers too low. Spin–orbit coupling is left out, but for the levels of free O, OH and halogen atoms, which are from separate first-order PBE0 runs in our DFT code.", "CCSD(T)": "On restricted Hartree–Fock orbitals with a frozen core, in def2-TZVPP, plus MP2's change on going to def2-QZVPP. It isn't extrapolated to a complete basis. Transition metals' outer s and p shells, and the d shells of Ga to Br and In to I, are correlated in these valence bases with no counterpoise correction, which overbinds their saddles and complexes (by up to 26 kJ/mol, or 39%, in a few tests in MP2).", "thermal_terms": "Ideal gases at 1 bar, of rigid rotors with unscaled harmonic vibrations, each in one conformer. The entropy of modes under about 100 cm⁻¹ is damped by Grimme's formula. All the methods share these terms.", "rates": "Transition-state theory from the free reactants over each saddle, with Eckart's tunnelling. That is in series with their meeting, as hard spheres 5 Å across, and with the products' parting, by detailed balance with such a meeting (or for a single product, with its falling apart at kT/h). They're forward rates, in the limit of high pressure, with any complex in a steady state. An error of 10 kJ/mol changes one eightfold at 300 °C. The shared entropies' error can be tenfold too, and isn't in the spread."}, "known_errors": ["Against measurements on small molecules, ωB97M-V missed three of our five marks. Its reaction enthalpies are off by 7 kJ/mol on average (8%) in 27 cases with no transition metal, which passed, and by 20 (24%) in 14 with one, which missed. Its 16 rates of abstraction are off threefold on average, which passed. Its 12 other rates are off twentyfold, and their changes between like cases by 106%, which missed. The worst are its only two of transition metals: Ti(NMe2)4 with NH3 is ten million times too slow, for no known reason, and Fe(CO)4 with H2, which changes spin, 20,000 times too fast. Its 20 activation energies are off by 7 kJ/mol (42%), which missed. In that order CCSD(T), which lacks that Ti case, is off by 6%, 16%, elevenfold, eightfold and 21%. Four more cases have no calculated rate. Nearly all the rates are of silanes and germanes, and none is of Mo, W, Ru, Rh or Ir, nor of an exchange between centres, a silylation, an addition to an oxo or a transfer of O.", "In 47 random cases with a rate, most of them small, a separate search from other random starts gave one over ten times higher in 1 (2%), by 300,000 times, and over ten times lower in 2.", "DFT refines only the potential's lowest saddle for a stage, unless that fails. "], "molecules": {"WF6": {"spin": "singlet", "reacting_bonds": ["W–F 1.84 Å, order 1.09"], "charges_e": ["W +0.99"], "dipole_D": 0.0, "symmetry_number": 24}, "SiH(CH3)3": {"spin": "singlet", "reacting_bonds": ["Si–H 1.49 Å, order 0.94"], "charges_e": ["Si +0.36"], "dipole_D": 0.64, "symmetry_number": 3}, "WHF5": {"spin": "singlet", "reacting_bonds": ["W–H 1.71 Å, order 0.95"], "charges_e": ["W +0.91"], "dipole_D": 0.73, "symmetry_number": 1}, "SiF(CH3)3": {"spin": "singlet", "reacting_bonds": ["Si–F 1.62 Å, order 1.07"], "charges_e": ["Si +0.45"], "dipole_D": 1.9, "symmetry_number": 3}}, "reaction_enthalpy_at_298_K_kJ_mol": {"ωB97M-V": 13.8, "PW6B95-D3(BJ)": 17.2, "PBE0-D3(BJ)": 20.8, "r²SCAN-D4": 29.7, "CCSD(T)": 12.2, "range": "17.5 kJ/mol, 93% of their mean size", "signs": "agree"}, "of_which_zero_point_kJ_mol": -1.1, "reaction_entropy_at_298_K_J_mol_K": 37.8, "ωB97M-V_reaction_free_energy_at_1_bar_kJ_mol": {"100 °C": 0.0, "200 °C": -3.2, "300 °C": -6.3, "400 °C": -9.4}, "paths": [{"whole_spin": "singlet", "tries": 128, "path": "The lowest found. A lower one may exist.", "stages": [{"saddle_between": "the reactants' complex and the products' complex, by descents on the potential, whose saddle is like this one", "imaginary_mode_cm-1": "168i", "enthalpy_over_the_free_reactants_at_298_K_kJ_mol": {"ωB97M-V": 79.9, "PW6B95-D3(BJ)": 72.9, "PBE0-D3(BJ)": 79.0, "r²SCAN-D4": 77.5, "range": "7.0 kJ/mol, 9% of their mean size", "signs": "agree"}, "of_which_zero_point_kJ_mol": 6.2, "entropy_at_298_K_J_mol_K": -154.5, "parting": ["W–F 2.05 Å, order 0.56", "Si–H 1.72 Å, order 0.35"], "forming": ["W–H 1.77 Å, order 0.57", "Si–F 1.96 Å, order 0.43"], "other_bonds_between_the_two": ["W–Si 3.10 Å, order 0.15"], "charge_on_the_first_reactants_atoms_e": -0.18, "structure_Å": "W 0.00 0.00 0.00; F -0.66 0.38 -1.68; F -1.21 -1.36 0.44; F 1.73 0.62 -0.22; F 0.80 -1.52 -0.69; F 0.29 0.09 1.82; F -0.09 2.05 0.15; C -3.59 1.51 1.17; H -3.48 0.83 2.03; H -4.29 2.31 1.45; H -4.03 0.94 0.34; Si -1.95 2.31 0.69; H -1.60 0.64 0.42; C -1.32 3.15 2.22; H -2.15 3.67 2.72; H -0.93 2.40 2.93; H -0.51 3.86 2.00; C -2.25 3.28 -0.86; H -1.43 3.98 -1.07; H -2.33 2.59 -1.72; H -3.20 3.83 -0.77"}]}], "rates": {"°C": [100, 200, 300, 400], "log10_rate_constant_cm3_per_molecule_and_s": {"ωB97M-V": [-25.8, -23.3, -21.7, -20.6], "PW6B95-D3(BJ)": [-24.8, -22.6, -21.1, -20.0], "PBE0-D3(BJ)": [-25.6, -23.2, -21.7, -20.5], "r²SCAN-D4": [-25.4, -23.1, -21.5, -20.4], "range": [1.0, 0.7, 0.6, 0.6]}, "ωB97M-V_log10_chance_per_collision": [-16.2, -13.8, -12.3, -11.2], "ωB97M-V_limited_at_300_°C_by": "a saddle", "ωB97M-V_tunnelling_factor_at_the_highest_saddle": [1.0, 1.0, 1.0, 1.0]}, "doubts": ["Some of these results are doubtful; see the notes after them."], "notes_on_the_results": {"doubts": ["On the potential the singlet saddle's descent towards the reactants stops in a strained form, about 40 kJ/mol over them. The way between the two wasn't sought, so the barrier may be higher."]}, "run_times": ["search over shapes, conformers and spins, with the learned potential OrbMol-v2, 4 runs (7 to 14 atoms): 17 to 25 s each on 4 vCPUs (AMD EPYC, Intel Xeon).", "ωB97X-D3(BJ) relaxations and vibrations, and single points in four functionals, in PySCF, 3 runs (7 to 14 atoms): 213 to 278 s each on 8 vCPUs (AMD EPYC, Intel Xeon).", "ωB97X-D3(BJ) relaxations and vibrations, and single points in four functionals, in PySCF (14 atoms): 213 s on 4 vCPUs (AMD EPYC).", "search for a reaction's path, with the learned potential OrbMol-v2, 2 runs (21 atoms): 757 to 811 s each on 16 vCPUs (AMD EPYC).", "ωB97X-D3(BJ) saddle search and vibrations, and single points in four functionals, in PySCF (21 atoms): 1,758 s on 16 vCPUs (AMD EPYC).", "CCSD(T) in a triple-zeta basis, and MP2 in that and a quadruple-zeta one, in PySCF (7 atoms): 630 s on 16 vCPUs (AMD EPYC).", "CCSD(T) in a triple-zeta basis, and MP2 in that and a quadruple-zeta one, in PySCF, 3 runs (7 to 14 atoms): 506 to 721 s each on 8 vCPUs (AMD EPYC, Intel Xeon)."]}